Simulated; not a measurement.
{"series": "Adsorption of trimethylsilyl compounds, Me3SiX, on bare monoclinic ZrO₂(-111)", "what_changes": "the group X", "about": "These values are gathered from the members' own records, and the series may have further members that aren't given here. A pair of members is compared in the methods that have both. The methods disagree on it if two put it in opposite orders, each by more than any stated margin, and it's otherwise too close to tell if one is within that margin. Signs are counted likewise. A percentage is null where the mean size is within the margin. Agreement between methods doesn't show that they're right.", "quantities": [{"quantity": "adsorption energy, in eV", "methods_and_checks": ["Plane-wave PAW DFT, with one adsorbate in a periodic slab's cell. A learned potential proposed the poses, r²SCAN+rVV10 relaxed the best, and the other functionals took its lowest structure, which they relaxed again on metals and left as it was elsewhere, so another form may be lower in them. Each value is for the lowest structure found in which the adsorbate stays whole, counted from the clean slab and the free adsorbate, and is negative for binding. A member that reacted in every start, or in effect in its lowest structure, is missing. Reactions weren't searched for and no barrier was calculated, so a member with no remark on a lower product may be only metastable too. Members can also differ in their cell, as each one's coverage shows, and unlike surfaces in their slab's thickness and in how fully they're ended."], "members": [{"member": "SiHMe3", "note": "0.8 per nm²; H bonded to the surface's Zr at 2.21 Å; the search also met a lower product of a reaction, at -1.43 eV in r²SCAN+rVV10; its class is unchecked against measurements", "r²SCAN+rVV10": -0.87, "rev-vdW-DF2": -0.73, "RPBE-D3": -0.79, "HSE06-D3": -1.03, "ωB97M-V": -0.92}, {"member": "SiMe4", "note": "0.8 per nm²; H partly bonded to the surface's Zr at 2.62 Å; its class is unchecked against measurements", "r²SCAN+rVV10": -0.67, "rev-vdW-DF2": -0.52, "RPBE-D3": -0.58, "HSE06-D3": -0.82, "ωB97M-V": -0.73}, {"member": "SiMe3F", "note": "0.8 per nm²; F bonded to the surface's Zr at 2.34 Å; the search also met a lower product of a reaction, at -2.10 eV in r²SCAN+rVV10; its class is unchecked against measurements", "r²SCAN+rVV10": -1.05, "rev-vdW-DF2": -0.86, "RPBE-D3": -0.8, "HSE06-D3": -1.14, "ωB97M-V": -1.12}, {"member": "SiMe3Cl", "note": "0.8 per nm²; Cl bonded to the surface's Zr at 2.99 Å; the search also met a lower product of a reaction, at -2.46 eV in r²SCAN+rVV10; its class is unchecked against measurements", "r²SCAN+rVV10": -0.84, "rev-vdW-DF2": -0.69, "RPBE-D3": -0.64, "HSE06-D3": -1.0, "ωB97M-V": -0.91}, {"member": "SiMe3(OH)", "note": "0.8 per nm²; O bonded to the surface's Zr at 2.29 Å, hydrogen-bonded; the search also met a lower product of a reaction, at -2.09 eV in r²SCAN+rVV10; its class is unchecked against measurements", "r²SCAN+rVV10": -1.54, "rev-vdW-DF2": -1.35, "RPBE-D3": -1.33, "HSE06-D3": -1.65, "ωB97M-V": -1.6}, {"member": "SiMe3(OMe)", "note": "0.8 per nm²; O bonded to the surface's Zr at 2.38 Å; the search also met a lower product of a reaction, at -2.27 eV in r²SCAN+rVV10; its class is unchecked against measurements", "r²SCAN+rVV10": -1.29, "rev-vdW-DF2": -1.09, "RPBE-D3": -1.06, "HSE06-D3": -1.42, "ωB97M-V": -1.41}, {"member": "SiMe3(NMe2)", "note": "0.8 per nm²; N bonded to the surface's Zr at 2.56 Å; its class is unchecked against measurements", "r²SCAN+rVV10": -1.34, "rev-vdW-DF2": -1.12, "RPBE-D3": -1.17, "HSE06-D3": -1.48, "ωB97M-V": -1.46}, {"member": "SiMe3(NHSiMe3)", "note": "0.8 per nm²; N bonded to the surface's Zr at 2.63 Å, hydrogen-bonded; the search also met a lower product of a reaction, at -2.11 eV in r²SCAN+rVV10; its class is unchecked against measurements", "r²SCAN+rVV10": -1.38, "rev-vdW-DF2": -1.1, "RPBE-D3": -1.19, "HSE06-D3": -1.66, "ωB97M-V": -1.54}], "agreement": {"margin": 0.05, "all methods": {"on_each_member's_sign": {"agree": 8, "disagree": 0}, "on_each_pair's_order": {"agree": 22, "disagree": 0, "too_close_to_tell": 6}}, "rev-vdW-DF2 against r²SCAN+rVV10": {"on_each_member's_sign": {"agree": 8, "disagree": 0}, "on_each_pair's_order": {"agree": 24, "disagree": 0, "too_close_to_tell": 4}, "mean_difference": 0.19, "mean_absolute_difference_as_percent_of_the_mean_size": 16.9, "mean_absolute_difference_in_changes_between_members_as_percent_of_their_mean_size": 14.2}, "RPBE-D3 against r²SCAN+rVV10": {"on_each_member's_sign": {"agree": 8, "disagree": 0}, "on_each_pair's_order": {"agree": 24, "disagree": 0, "too_close_to_tell": 4}, "mean_difference": 0.177, "mean_absolute_difference_as_percent_of_the_mean_size": 15.8, "mean_absolute_difference_in_changes_between_members_as_percent_of_their_mean_size": 19.3}, "HSE06-D3 against r²SCAN+rVV10": {"on_each_member's_sign": {"agree": 8, "disagree": 0}, "on_each_pair's_order": {"agree": 24, "disagree": 0, "too_close_to_tell": 4}, "mean_difference": -0.152, "mean_absolute_difference_as_percent_of_the_mean_size": 13.6, "mean_absolute_difference_in_changes_between_members_as_percent_of_their_mean_size": 16.1}, "ωB97M-V against r²SCAN+rVV10": {"on_each_member's_sign": {"agree": 8, "disagree": 0}, "on_each_pair's_order": {"agree": 25, "disagree": 0, "too_close_to_tell": 3}, "mean_difference": -0.0888, "mean_absolute_difference_as_percent_of_the_mean_size": 7.9, "mean_absolute_difference_in_changes_between_members_as_percent_of_their_mean_size": 12.0}}}]}